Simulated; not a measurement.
{"material": "I4/mcm CuAl₂(110) on Fm-3m LiI(100)", "family": "metals on semiconductors and insulators", "design": {"substrate": "LiI", "film": "CuAl2", "fit": 1}, "method": "One abrupt interface between two stoichiometric slabs in vacuum, at 0 K, with the film strained to the substrate. Indices are on the axes of each space group's standard setting. Each crystal was relaxed beforehand in r²SCAN+rVV10 in VASP. The learned potential PET-MAD ranked its faces and endings, and with D3 chose the arrangement, and but for magnetic metals and some other magnets set the film's thinning and inner displacements and each slab's far face, which DFT holds as they are. r²SCAN+rVV10 in our DFT code (PAW, 480 eV, dipole correction) relaxed up to 6 Å on each side of the interface, and the same atoms of each slab alone, for up to three pairs of endings. The values are those of the pair with the highest work of separation less the cost of its two cuts, which is the potential's less what the bare slabs gain in DFT. Band edges are those of the unstrained bulk crystals in HSE06, plus any spin–orbit shift from r²SCAN in VASP, lined up by the atoms' potentials in each slab's middle, and followed to the interface along any field there.", "check_against_measurements": {"summary": "The barriers were compared with published measurements on 249 pairs, whatever face was measured and with a pair's two barriers related by its measured gap, and were 0.45 eV off for electrons and 0.53 for holes (root mean square), with the largest misses on wide gaps. Their differences between two substrates under one metal beat predicting none, though for electrons only narrowly without the gaps of over 5 eV, but those between two metals on one substrate didn't: they were 0.44 eV off against 0.38, though 70% of those measured at 0.2 eV or more had the right sign. The works were compared with those of 62 pairs, mostly from liquid drops on ceramics or glass and then raised by 28% (the median by which the solid metals' calculated surface energies exceed their liquids' measured surface tensions), and were 0.76 J/m² too high on average, most of all on nitrides, SiC and diamond, and their differences were worse than predicting none (1.04 against 0.54 J/m²). The dipole is unchecked. Where two metals' barriers were calculated to differ by 0.65 eV or more, the measured difference was typically a third of that, so a ranking of metals is the calculation's, and may not hold in real contacts. The 25 electron barriers that were calculated at 0.6 eV or less, with 1.5 eV or more for holes, were 0.5 eV too low on average. About a fifth of the library was added after this comparison: most of its magnets, ordered alloys and semimetals, every crystal of over 24 atoms, and those with Pr, Nd or a noble gas. Eleven electron barriers with those metals, seven of them Cr's, were then 0.77 eV off, or 0.43 without Cr on BN, which was 2.2 eV too low. Three more were stopped unfinished.", "properties": {"electron barrier": {"bar": "missed, with an error in a change of substrate of 0.63 eV, against a bar of 0.40 and 1.31 for predicting no change", "least_change_taken_as_resolved": "0.65 eV"}, "hole barrier": {"bar": "missed, with an error in a change of substrate of 0.80 eV, against a bar of 0.40 and 1.71 for predicting no change", "least_change_taken_as_resolved": "0.8 eV"}}, "failed": {"a barrier's change between two metals on one substrate": "an error of 0.44 eV, against a bar of 0.40 and 0.38 for predicting no change", "work of separation": "an error in a change of 1.04 J/m², against a bar of 0.45 and 0.54 for predicting no change"}}, "known_limit": "Against measurements of liquid metals on crystals with a gap, this method's works of separation did worse than predicting no change. They are those of ideal, clean faces, and can be many times the measured ones, above all on diamond, SiC and nitrides. Our DFT code often warns that a k-mesh, which is shifted off Γ, lacks the crystal's symmetry. For 107 bulk crystals with that warning, the HSE06 gaps were within 0.1 eV of VASP's. Its effect on the slabs is untested.", "warnings": ["Nothing tests whether the two crystals would react, or whether this interface could be grown. Other faces, endings or oxygen contents can give very different values."], "substrate": {"formula": "LiI", "space_group": "Fm-3m", "lattice_lengths_A": [5.97, 5.97, 5.97], "face": "(100)", "cells_in_the_ending": 1, "outer_planes_before_relaxing": "LiI, LiI at 3.0 Å", "hse06_gap_eV": 4.96, "r2scan_rvv10_gap_without_spin_orbit_coupling_eV": 4.96, "spin_orbit_coupling_included": true, "bare_ionisation_energy_eV": 6.11, "bare_electron_affinity_eV": 1.14}, "film": {"formula": "CuAl2", "space_group": "I4/mcm", "lattice_lengths_A": [5.99, 5.99, 4.791], "face": "(110)", "cells_in_the_ending": 1, "outer_planes_before_relaxing": "Al, Cu₂ at 0.8 Å, Al at 1.5 Å, Al₂ at 2.9 Å", "note": "The lattice lengths are the unstrained crystal's, and the bare levels the strained film's.", "bare_work_function_eV": 4.47}, "fit": "7 cells of CuAl₂(110) on 8 of LiI(100), with [1-10] along [011], in 142.6 Å² and 238 atoms; the film is strained by +0.7% and −0.3% in the plane and +0.0% along its normal", "values": {"electron_barrier_eV": 2.78, "hole_barrier_eV": 2.19, "work_of_separation_J_per_m2": 0.4, "shortest_distance_across_A": 2.81, "interface_dipole_eV": 0.55}, "standard_errors": {}, "definitions": {"electron_barrier_eV": "The substrate's conduction edge less the Fermi level.", "hole_barrier_eV": "The Fermi level less the substrate's valence edge.", "work_of_separation_J_per_m2": "The energy to part the interface into two relaxed slabs, with the film still strained.", "shortest_distance_across_A": "The shortest distance between an atom of the substrate and one of the film.", "interface_dipole_eV": "How far joining raises the film's levels against the substrate's, from where a common vacuum level puts them."}, "search": ["the learned potential PET-MAD, with D3's dispersion, relaxed 32 placings of 2 pairs of endings, and has a work of separation of 0.51 J/m² for this one", "LiI ends, before relaxing and in one cell of its face, in LiI, LiI at 3.0 Å", "CuAl₂ ends, before relaxing and in one cell of its face, in Al, Cu₂ at 0.8 Å, Al at 1.5 Å, Al₂ at 2.9 Å"], "other_endings": ["in the same DFT with CuAl₂ ending in Al₂, Al at 1.3 Å, Cu₂ at 2.1 Å, Al at 2.9 Å, which ranks 0.17 J/m² behind: electron barrier 2.85 eV, hole barrier 2.11 eV, dipole +0.55 eV and work of separation 0.24 J/m² (its joined cell's furthest atom, of Li, moved 0.20 Å)"], "bonding": "shortest distance across 2.81 Å (Al–I, the film's atom first); contacts within 1.17 times their covalent radii and 0.7 Å of both atoms' shortest: Al–I 2.8 per nm² at 2.81–2.92 Å, Cu–Li 1.4 per nm² at 2.97–3.03 Å", "structure": {"cell_A": [[-8.443, 0.0, 0.0], [-4.222, -16.886, 0.0], [0.0, 0.0, 44.8]], "symbols": "Li I Li I Li I Li I Li I Li I Li I Li I Li I Li I Li I Li I Li I Li I Li I Li I Li I Li I Li I Li I Li I Li I Li I Li I Li I Li I Li I Li I Li I Li I Li I Li I Li I Li I Li I Li I Li I Li I Li I Li I Li I Li I Li I Li I Li I Li I Li I Li I Li I Li I Li I Li I Li I Li I Li I Li I Al Al Al Cu Cu Al Al Al Al Cu Cu Al Al Al Al Cu Cu Al Al Al Al Cu Cu Al Al Al Al Cu Cu Al Al Al Al Cu Cu Al Al Al Al Cu Cu Al Al Al Al Cu Cu Al Al Al Al Cu Cu Al Al Al Al Cu Cu Al Al Al Al Cu Cu Al Al Al Al Cu Cu Al Al Al Al Cu Cu Al Al Al Al Cu Cu Al Al Al Al Cu Cu Al Al Al Al Cu Cu Al Al Al Al Cu Cu Al Al Al Al Cu Cu Al Al Al Al Cu Cu Al Al Al Al Cu Cu Al Al Al Al Cu Cu Al", "substrate_atoms": 112, "positions_from_the_learned_potential_A": [[-8.44, -12.66, 6.8], [-6.33, -10.56, 6.53], [-6.32, -10.55, 9.46], [-8.44, -12.67, 9.59], [-8.44, -12.66, 12.51], [-6.33, -10.55, 12.51], [-6.33, -10.55, 15.5], [-8.44, -12.66, 15.5], [-8.44, -12.66, 18.48], [-6.33, -10.55, 18.48], [-6.35, -10.56, 21.36], [-8.45, -12.65, 21.47], [-8.4, -12.69, 24.43], [-6.32, -10.59, 24.36], [-8.44, -8.44, 6.8], [-6.33, -6.34, 6.53], [-6.32, -6.33, 9.46], [-8.44, -8.45, 9.59], [-8.44, -8.44, 12.51], [-6.33, -6.33, 12.51], [-6.33, -6.33, 15.5], [-8.44, -8.44, 15.5], [-8.44, -8.44, 18.48], [-6.33, -6.33, 18.48], [-6.33, -6.34, 21.3], [-8.44, -8.45, 21.5], [-8.46, -8.41, 24.54], [-6.32, -6.34, 24.34], [-8.44, -4.22, 6.8], [-6.33, -2.11, 6.53], [-6.32, -2.1, 9.46], [-8.44, -4.22, 9.59], [-8.44, -4.22, 12.51], [-6.33, -2.11, 12.51], [-6.33, -2.11, 15.5], [-8.44, -4.22, 15.5], [-8.44, -4.22, 18.48], [-6.33, -2.11, 18.48], [-6.34, -2.13, 21.27], [-8.43, -4.23, 21.48], [-8.5, -4.17, 24.47], [-6.32, -2.1, 24.28], [-4.22, -12.66, 6.8], [-10.55, -10.56, 6.53], [-10.54, -10.55, 9.46], [-4.22, -12.67, 9.59], [-4.22, -12.66, 12.51], [-10.55, -10.55, 12.51], [-10.55, -10.55, 15.5], [-4.22, -12.66, 15.5], [-4.22, -12.66, 18.48], [-10.55, -10.55, 18.48], [-10.55, -10.51, 21.3], [-4.21, -12.66, 21.47], [-4.28, -12.7, 24.39], [-10.54, -10.54, 24.33], [-4.22, -8.44, 6.8], [-2.11, -6.34, 6.53], [-2.1, -6.33, 9.46], [-4.22, -8.45, 9.59], [-4.22, -8.44, 12.51], [-2.11, -6.33, 12.51], [-2.11, -6.33, 15.5], [-4.22, -8.44, 15.5], [-4.22, -8.44, 18.48], [-2.11, -6.33, 18.48], [-2.11, -6.31, 21.36], [-4.22, -8.44, 21.51], [-4.22, -8.45, 24.5], [-2.1, -6.29, 24.36], [-4.22, -4.22, 6.8], [-2.11, -2.11, 6.53], [-2.1, -2.1, 9.46], [-4.22, -4.22, 9.59], [-4.22, -4.22, 12.51], [-2.11, -2.11, 12.51], [-2.11, -2.11, 15.5], [-4.22, -4.22, 15.5], [-4.22, -4.22, 18.48], [-2.11, -2.11, 18.48], [-2.11, -2.11, 21.38], [-4.23, -4.23, 21.48], [-4.16, -4.17, 24.49], [-2.11, -2.09, 24.31], [-8.44, -16.88, 6.8], [-6.33, -14.78, 6.53], [-6.32, -14.77, 9.46], [-4.22, -0.0, 9.59], [-4.22, 0.0, 12.51], [-6.33, -14.78, 12.51], [-6.33, -14.78, 15.5], [-4.22, 0.0, 15.5], [-4.22, 0.0, 18.48], [-6.33, -14.78, 18.48], [-6.34, -14.78, 21.38], [-8.46, -16.88, 21.45], [-8.36, -16.87, 24.35], [-6.33, -14.79, 24.32], [-12.66, -16.88, 6.8], [-10.55, -14.78, 6.53], [-10.54, -14.77, 9.46], [-8.44, -0.0, 9.59], [-12.66, -16.89, 12.51], [-10.55, -14.78, 12.51], [-10.55, -14.78, 15.5], [0.0, 0.0, 15.5], [-12.66, -16.89, 18.48], [-10.55, -14.78, 18.48], [-10.57, -14.77, 21.26], [-12.64, -16.89, 21.45], [-4.3, -16.88, 24.41], [-10.55, -14.78, 24.28], [-3.49, -9.65, 38.26], [-9.18, -9.65, 38.27], [-10.56, -12.06, 37.0], [-4.22, -8.44, 36.13], [-4.23, -10.85, 36.14], [-10.56, -9.65, 35.43], [-3.46, -12.06, 34.04], [-9.21, -12.06, 34.04], [-10.55, -9.64, 32.71], [-4.22, -10.85, 31.95], [-4.22, -8.44, 31.96], [-10.55, -12.06, 31.14], [-3.47, -9.63, 29.86], [-9.19, -9.63, 29.86], [-10.55, -12.07, 28.4], [-8.44, -10.86, 27.77], [-8.43, -13.26, 27.73], [-10.55, -9.66, 27.18], [-7.71, -7.24, 38.26], [-4.96, -7.24, 38.27], [-6.33, -9.65, 37.0], [-8.44, -6.03, 36.13], [-8.45, -8.44, 36.14], [-6.34, -7.24, 35.43], [-7.68, -9.65, 34.04], [-4.99, -9.65, 34.04], [-6.33, -7.23, 32.71], [-8.44, -8.44, 31.96], [-8.44, -6.03, 31.95], [-6.33, -9.64, 31.16], [-7.69, -7.25, 29.86], [-4.97, -7.25, 29.86], [-6.33, -9.63, 28.42], [-4.22, -8.45, 27.72], [-4.21, -10.86, 27.78], [-6.33, -7.24, 27.18], [-3.49, -4.82, 38.26], [-9.18, -4.83, 38.27], [-2.11, -7.23, 37.0], [-4.22, -3.62, 36.13], [-4.23, -6.03, 36.14], [-2.11, -4.82, 35.43], [-3.46, -7.23, 34.04], [-9.21, -7.23, 34.04], [-2.11, -4.82, 32.71], [-4.23, -6.03, 31.95], [-4.22, -3.62, 31.96], [-2.11, -7.24, 31.16], [-3.47, -4.82, 29.86], [-9.19, -4.82, 29.86], [-2.11, -7.28, 28.42], [-8.44, -6.05, 27.78], [-8.44, -8.45, 27.72], [-2.11, -4.86, 27.25], [-7.71, -2.41, 38.26], [-4.96, -2.42, 38.27], [-6.33, -4.82, 37.0], [-8.44, -1.2, 36.13], [-8.45, -3.62, 36.14], [-6.34, -2.41, 35.43], [-7.68, -4.82, 34.04], [-4.99, -4.82, 34.04], [-6.33, -2.41, 32.71], [-8.44, -3.62, 31.96], [-8.44, -1.2, 31.95], [-6.33, -4.82, 31.14], [-7.69, -2.42, 29.85], [-4.97, -2.42, 29.85], [-6.33, -4.83, 28.4], [-4.22, -3.64, 27.73], [-4.22, -6.04, 27.77], [-6.33, -2.43, 27.18], [-7.71, -16.88, 38.26], [-0.74, -0.0, 38.27], [-2.11, -2.41, 37.0], [-8.44, -15.68, 36.13], [-4.23, -1.2, 36.14], [-2.11, -0.0, 35.43], [-3.46, -2.41, 34.04], [-0.76, -2.41, 34.04], [-6.33, -16.88, 32.71], [-4.23, -1.2, 31.95], [-8.45, -15.68, 31.95], [-2.11, -2.41, 31.17], [-3.48, -0.0, 29.87], [-0.74, -0.0, 29.87], [-2.11, -2.45, 28.43], [-8.44, -1.22, 27.75], [-8.44, -3.64, 27.73], [-2.11, -0.01, 27.31], [-11.93, -14.47, 38.26], [-9.18, -14.48, 38.27], [-10.56, -16.88, 37.0], [-4.22, -13.26, 36.13], [-4.23, -15.68, 36.14], [-10.56, -14.47, 35.43], [-11.9, -16.88, 34.04], [-9.21, -16.88, 34.04], [-10.55, -14.47, 32.71], [-4.22, -15.68, 31.95], [-4.22, -13.26, 31.96], [-10.55, -16.88, 31.13], [-11.91, -14.47, 29.85], [-9.19, -14.46, 29.85], [-6.33, -0.01, 28.38], [-8.44, -15.69, 27.76], [-4.22, -1.21, 27.76], [-10.55, -14.48, 27.18], [-7.71, -12.06, 38.26], [-4.96, -12.06, 38.27], [-6.33, -14.47, 37.0], [-8.44, -10.85, 36.13], [-8.45, -13.27, 36.14], [-6.34, -12.06, 35.43], [-7.68, -14.47, 34.04], [-4.99, -14.47, 34.04], [-6.33, -12.06, 32.71], [-8.45, -13.26, 31.96], [-8.45, -10.85, 31.95], [-6.33, -14.47, 31.17], [-7.69, -12.07, 29.87], [-4.97, -12.07, 29.86], [-6.33, -14.46, 28.43], [-4.22, -13.26, 27.73], [-4.22, -15.69, 27.75], [-6.33, -12.04, 27.25]], "relaxed_positions_A": [[-8.44, -12.66, 6.8], [-6.33, -10.56, 6.53], [-6.32, -10.55, 9.46], [-8.44, -12.67, 9.59], [-8.44, -12.66, 12.51], [-6.33, -10.55, 12.51], [-6.33, -10.55, 15.5], [-8.44, -12.66, 15.5], [-8.44, -12.66, 18.48], [-6.33, -10.55, 18.48], [-6.34, -10.56, 21.39], [-8.46, -12.66, 21.46], [-8.38, -12.68, 24.66], [-6.33, -10.56, 24.36], [-8.44, -8.44, 6.8], [-6.33, -6.34, 6.53], [-6.32, -6.33, 9.46], [-8.44, -8.45, 9.59], [-8.44, -8.44, 12.51], [-6.33, -6.33, 12.51], [-6.33, -6.33, 15.5], [-8.44, -8.44, 15.5], [-8.44, -8.44, 18.48], [-6.33, -6.33, 18.48], [-6.33, -6.35, 21.32], [-8.44, -8.44, 21.47], [-8.45, -8.43, 24.77], [-6.33, -6.32, 24.37], [-8.44, -4.22, 6.8], [-6.33, -2.11, 6.53], [-6.32, -2.1, 9.46], [-8.44, -4.22, 9.59], [-8.44, -4.22, 12.51], [-6.33, -2.11, 12.51], [-6.33, -2.11, 15.5], [-8.44, -4.22, 15.5], [-8.44, -4.22, 18.48], [-6.33, -2.11, 18.48], [-6.34, -2.14, 21.28], [-8.42, -4.23, 21.46], [-8.5, -4.2, 24.71], [-6.33, -2.1, 24.34], [-4.22, -12.66, 6.8], [-10.55, -10.56, 6.53], [-10.54, -10.55, 9.46], [-4.22, -12.67, 9.59], [-4.22, -12.66, 12.51], [-10.55, -10.55, 12.51], [-10.55, -10.55, 15.5], [-4.22, -12.66, 15.5], [-4.22, -12.66, 18.48], [-10.55, -10.55, 18.48], [-10.55, -10.52, 21.32], [-4.2, -12.65, 21.46], [-4.28, -12.68, 24.62], [-10.55, -10.56, 24.37], [-4.22, -8.44, 6.8], [-2.11, -6.34, 6.53], [-2.1, -6.33, 9.46], [-4.22, -8.45, 9.59], [-4.22, -8.44, 12.51], [-2.11, -6.33, 12.51], [-2.11, -6.33, 15.5], [-4.22, -8.44, 15.5], [-4.22, -8.44, 18.48], [-2.11, -6.33, 18.48], [-2.11, -6.31, 21.39], [-4.22, -8.44, 21.48], [-4.22, -8.44, 24.71], [-2.11, -6.32, 24.36], [-4.22, -4.22, 6.8], [-2.11, -2.11, 6.53], [-2.1, -2.1, 9.46], [-4.22, -4.22, 9.59], [-4.22, -4.22, 12.51], [-2.11, -2.11, 12.51], [-2.11, -2.11, 15.5], [-4.22, -4.22, 15.5], [-4.22, -4.22, 18.48], [-2.11, -2.11, 18.48], [-2.11, -2.12, 21.42], [-4.24, -4.23, 21.46], [-4.17, -4.2, 24.73], [-2.11, -2.11, 24.31], [-8.44, -16.88, 6.8], [-6.33, -14.78, 6.53], [-6.32, -14.77, 9.46], [-4.22, -0.0, 9.59], [-4.22, 0.0, 12.51], [-6.33, -14.78, 12.51], [-6.33, -14.78, 15.5], [-4.22, 0.0, 15.5], [-4.22, 0.0, 18.48], [-6.33, -14.78, 18.48], [-6.33, -14.78, 21.42], [-8.47, -16.89, 21.45], [-8.34, -16.89, 24.56], [-6.33, -14.77, 24.31], [-12.66, -16.88, 6.8], [-10.55, -14.78, 6.53], [-10.54, -14.77, 9.46], [-8.44, -0.0, 9.59], [-12.66, -16.89, 12.51], [-10.55, -14.78, 12.51], [-10.55, -14.78, 15.5], [0.0, 0.0, 15.5], [-12.66, -16.89, 18.48], [-10.55, -14.78, 18.48], [-10.56, -14.76, 21.28], [-12.64, -16.89, 21.45], [-4.31, -16.89, 24.65], [-10.55, -14.79, 24.34], [-3.48, -9.66, 38.33], [-9.18, -9.66, 38.34], [-10.55, -12.07, 37.07], [-4.22, -8.45, 36.2], [-4.22, -10.86, 36.2], [-10.55, -9.66, 35.5], [-3.45, -12.07, 34.11], [-9.2, -12.07, 34.11], [-10.55, -9.65, 32.78], [-4.22, -10.86, 31.99], [-4.22, -8.45, 32.0], [-10.55, -12.06, 31.2], [-3.47, -9.64, 29.87], [-9.18, -9.64, 29.87], [-10.55, -12.07, 28.43], [-8.44, -10.86, 27.78], [-8.44, -13.27, 27.74], [-10.55, -9.67, 27.15], [-7.71, -7.24, 38.33], [-4.96, -7.25, 38.34], [-6.33, -9.65, 37.07], [-8.44, -6.04, 36.2], [-8.44, -8.45, 36.2], [-6.33, -7.24, 35.5], [-7.68, -9.65, 34.11], [-4.98, -9.65, 34.11], [-6.33, -7.24, 32.78], [-8.44, -8.45, 32.0], [-8.44, -6.03, 31.99], [-6.33, -9.66, 31.22], [-7.7, -7.25, 29.87], [-4.97, -7.26, 29.87], [-6.33, -9.64, 28.46], [-4.22, -8.45, 27.74], [-4.22, -10.86, 27.78], [-6.33, -7.23, 27.15], [-3.48, -4.83, 38.33], [-9.18, -4.84, 38.34], [-2.11, -7.24, 37.07], [-4.22, -3.62, 36.2], [-4.22, -6.04, 36.2], [-2.11, -4.83, 35.5], [-3.45, -7.24, 34.11], [-9.2, -7.24, 34.11], [-2.11, -4.83, 32.78], [-4.22, -6.03, 31.99], [-4.22, -3.62, 32.0], [-2.11, -7.24, 31.22], [-3.48, -4.82, 29.88], [-9.18, -4.82, 29.88], [-2.11, -7.26, 28.46], [-8.44, -6.04, 27.77], [-8.44, -8.45, 27.74], [-2.11, -4.85, 27.2], [-7.71, -2.42, 38.33], [-4.96, -2.42, 38.34], [-6.33, -4.83, 37.07], [-8.44, -1.21, 36.2], [-8.44, -3.62, 36.2], [-6.33, -2.42, 35.5], [-7.68, -4.83, 34.11], [-4.98, -4.83, 34.11], [-6.33, -2.41, 32.78], [-8.44, -3.62, 32.0], [-8.44, -1.21, 31.99], [-6.33, -4.83, 31.2], [-7.7, -2.42, 29.87], [-4.97, -2.43, 29.87], [-6.33, -4.83, 28.43], [-4.22, -3.63, 27.74], [-4.22, -6.04, 27.78], [-6.33, -2.42, 27.14], [-7.71, -16.89, 38.33], [-0.74, -0.01, 38.34], [-2.11, -2.42, 37.07], [-8.44, -15.68, 36.2], [-4.22, -1.21, 36.2], [-2.11, -0.01, 35.5], [-3.45, -2.42, 34.11], [-0.76, -2.42, 34.11], [-6.33, -16.89, 32.78], [-4.22, -1.21, 31.99], [-8.44, -15.68, 32.0], [-2.11, -2.41, 31.23], [-3.48, -0.0, 29.88], [-0.74, -0.01, 29.88], [-2.11, -2.43, 28.49], [-8.44, -1.21, 27.76], [-8.44, -3.63, 27.74], [-2.11, -0.01, 27.26], [-11.93, -14.48, 38.33], [-9.18, -14.48, 38.34], [-10.55, -16.89, 37.07], [-4.22, -13.27, 36.2], [-4.22, -15.69, 36.2], [-10.55, -14.48, 35.5], [-11.9, -16.89, 34.11], [-9.2, -16.89, 34.11], [-10.55, -14.48, 32.78], [-4.21, -15.68, 31.99], [-4.22, -13.27, 32.0], [-10.55, -16.89, 31.2], [-11.91, -14.47, 29.87], [-9.19, -14.47, 29.87], [-6.33, -0.01, 28.42], [-8.44, -15.68, 27.76], [-4.22, -1.21, 27.76], [-10.55, -14.48, 27.14], [-7.71, -12.07, 38.33], [-4.96, -12.07, 38.34], [-6.33, -14.48, 37.07], [-8.44, -10.86, 36.2], [-8.44, -13.27, 36.2], [-6.33, -12.07, 35.5], [-7.68, -14.48, 34.11], [-4.98, -14.48, 34.11], [-6.33, -12.06, 32.78], [-8.44, -13.27, 32.0], [-8.44, -10.86, 31.99], [-6.33, -14.48, 31.23], [-7.7, -12.07, 29.88], [-4.96, -12.08, 29.88], [-6.33, -14.47, 28.49], [-4.22, -13.27, 27.74], [-4.22, -15.69, 27.76], [-6.33, -12.04, 27.2]], "largest_force_eV_per_A": 0.049}, "run_times": ["structure search with the learned potential PET-MAD and D3 (238 atoms): 313 s on 16 vCPUs (AMD EPYC).", "r²SCAN+rVV10 potentials and edges of a bulk crystal in our DFT code (2 atoms): 4 s on 16 vCPUs (AMD EPYC).", "HSE06 band edges of a bulk crystal in our DFT code (2 atoms): 6 s on 16 vCPUs (AMD EPYC).", "r²SCAN+rVV10 relaxation of a slab in our DFT code, 5 runs (112 to 238 atoms): 61 to 1,132 s each on 16 vCPUs (AMD EPYC, Intel Xeon).", "r²SCAN+rVV10 single point of a slab in our DFT code, 5 runs (112 to 238 atoms): 54 to 997 s each on 16 vCPUs (AMD EPYC, Intel Xeon)."]}